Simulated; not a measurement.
{"formula": "YInPo2", "space_group": "R-3m", "property": "plasma frequency and Fermi velocity", "method": {"name": "r²SCAN+rVV10", "program": "The DFT code and BoltzTraP2 26.3.1", "known_error": "In our tests on 28 metals, its plasma frequencies missed the measured ones by 13% in the median and were mostly too high, most of all in the magnets Fe and FeSn, at 1.7 and 2.6 times the measured."}, "notes": ["The remaining notes are on the crystal's structure and ground state.", "Nearly all the compounds of Po from which the hull is built are copies of like elements' compounds, so a missing competing phase is likelier than usual."], "caution": "Some of these results are doubtful; see the notes after them.", "structure": {"cell": {"a": 4.477, "c": 24.45}, "sites": [["Y", "3a", 0, 0, 0], ["In", "3b", 0, 0, 0.5], ["Po", "6c", 0, 0, 0.2579]], "relaxed_in": "r²SCAN+rVV10", "starting_structure": "a guess, made by putting other elements into another crystal's structure, with its cell estimated from like compounds, by learned potentials and a fit to DFT's volumes"}, "values": {"plasma_frequency_eV": null, "rms_fermi_velocity_1e5_m_per_s": null, "resistivity_times_mean_free_path_1e-16_ohm_m2": null}, "ground_state": {"method": "r²SCAN+rVV10", "program": "dft", "energy_above_hull_meV_per_atom": 25, "magnetic_order": "none"}, "notes_on_the_results": {"notes": ["BoltzTraP2 interpolated the bands from 1248 irreducible k-points. The sums over the Fermi surface are at 300 K, without spin–orbit coupling. The plasma frequency is Drude's, unscreened. All electrons are taken to have one mean free path λ, which isn't calculated. Correlations that make electrons heavier are left out. The figures below failed a check, so they are only a guide, and aren't given as values.", "The plasma frequency is 0.27 eV in the ab plane and 0.31 along c, with a root mean square of 0.29. The root-mean-square velocity is 3.00 × 10⁵ m/s. On their own k-mesh, these sums have 0.012 states per eV and atom at the Fermi level.", "The resistivity times λ is 2100 × 10⁻¹⁶ Ω m² in the ab plane and 2500 along c, with a harmonic mean of 2200. A product of over 999 isn't given as a value, since it is only rough, and the k-mesh's noise can make it far too low.", "With under 0.02 states per eV and atom at the Fermi level the sums are unsure, since the k-meshes may miss or misjudge such small pockets of carriers. The valence and conduction bands overlap by next to nothing, if at all, so the number of carriers depends strongly on the temperature.", "The remaining notes are on the crystal's structure and ground state.", "The ground state's bands, in r²SCAN+rVV10, touch or overlap only slightly, and that functional can close a real gap.", "Spin–orbit coupling takes the ground state's density of states at the Fermi level from 0.02 to 0.13 per eV per atom."]}, "run_times": {"this_property": ["r²SCAN+rVV10 single point with band energies, 2 runs (4 atoms, 196 k-points): 25 s (bands at 66 k-points) and 36 s (bands at 169 k-points) on 4 vCPUs (Intel Xeon).", "r²SCAN+rVV10 single point with band energies, 5 runs (4 atoms, 196 k-points): from 8 s (bands at 320 k-points) to 41 s (bands at 1,248 k-points) on 16 vCPUs (Intel Xeon), summing to 86 s.", "BoltzTraP2, band interpolation and Boltzmann transport, 4 runs (4 atoms, 2 bands): from 4 s (66 irreducible k-points) to 10 s (1,248 irreducible k-points) on 4 vCPUs (AMD EPYC), summing to 23 s.", "Together these used 29 vCPU-minutes."]}}